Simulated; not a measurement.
{"material": "P4/mbm Hf₃Si₂(100) on Fm-3m SrO(100)", "family": "metals on semiconductors and insulators", "design": {"substrate": "SrO", "film": "Hf3Si2", "fit": 1}, "method": "One abrupt interface between two stoichiometric slabs in vacuum, at 0 K, with the film strained to the substrate. Indices are on the axes of each space group's standard setting. Each crystal was relaxed beforehand in r²SCAN+rVV10 in VASP. The learned potential PET-MAD ranked its faces and endings, and with D3 chose the arrangement, and but for magnetic metals and some other magnets set the film's thinning and inner displacements and each slab's far face, which DFT holds as they are. r²SCAN+rVV10 in our DFT code (PAW, 480 eV, dipole correction) relaxed up to 6 Å on each side of the interface, and the same atoms of each slab alone, for up to three pairs of endings. The values are those of the pair with the highest work of separation less the cost of its two cuts, which is the potential's less what the bare slabs gain in DFT. Band edges are those of the unstrained bulk crystals in HSE06, plus any spin–orbit shift from r²SCAN in VASP, lined up by the atoms' potentials in each slab's middle, and followed to the interface along any field there.", "check_against_measurements": {"summary": "The barriers were compared with published measurements on 249 pairs, whatever face was measured and with a pair's two barriers related by its measured gap, and were 0.45 eV off for electrons and 0.53 for holes (root mean square), with the largest misses on wide gaps. Their differences between two substrates under one metal beat predicting none, though for electrons only narrowly without the gaps of over 5 eV, but those between two metals on one substrate didn't: they were 0.44 eV off against 0.38, though 70% of those measured at 0.2 eV or more had the right sign. The works were compared with those of 62 pairs, mostly from liquid drops on ceramics or glass and then raised by 28% (the median by which the solid metals' calculated surface energies exceed their liquids' measured surface tensions), and were 0.76 J/m² too high on average, most of all on nitrides, SiC and diamond, and their differences were worse than predicting none (1.04 against 0.54 J/m²). The dipole is unchecked. Where two metals' barriers were calculated to differ by 0.65 eV or more, the measured difference was typically a third of that, so a ranking of metals is the calculation's, and may not hold in real contacts. The 25 electron barriers that were calculated at 0.6 eV or less, with 1.5 eV or more for holes, were 0.5 eV too low on average. About a fifth of the library was added after this comparison: most of its magnets, ordered alloys and semimetals, every crystal of over 24 atoms, and those with Pr, Nd or a noble gas. Eleven electron barriers with those metals, seven of them Cr's, were then 0.77 eV off, or 0.43 without Cr on BN, which was 2.2 eV too low. Three more were stopped unfinished.", "properties": {"electron barrier": {"bar": "missed, with an error in a change of substrate of 0.63 eV, against a bar of 0.40 and 1.31 for predicting no change", "least_change_taken_as_resolved": "0.65 eV"}, "hole barrier": {"bar": "missed, with an error in a change of substrate of 0.80 eV, against a bar of 0.40 and 1.71 for predicting no change", "least_change_taken_as_resolved": "0.8 eV"}}, "failed": {"a barrier's change between two metals on one substrate": "an error of 0.44 eV, against a bar of 0.40 and 0.38 for predicting no change", "work of separation": "an error in a change of 1.04 J/m², against a bar of 0.45 and 0.54 for predicting no change"}}, "known_limit": "Against measurements of liquid metals on crystals with a gap, this method's works of separation did worse than predicting no change. They are those of ideal, clean faces, and can be many times the measured ones, above all on diamond, SiC and nitrides. Our DFT code often warns that a k-mesh, which is shifted off Γ, lacks the crystal's symmetry. For 107 bulk crystals with that warning, the HSE06 gaps were within 0.1 eV of VASP's. Its effect on the slabs is untested.", "warnings": ["Nothing tests how far the two crystals would react in time, or whether this interface could be grown. Other faces, endings or oxygen contents can give very different values."], "substrate": {"formula": "SrO", "space_group": "Fm-3m", "lattice_lengths_A": [5.149, 5.149, 5.149], "face": "(100)", "cells_in_the_ending": 1, "outer_planes_before_relaxing": "SrO, SrO at 2.6 Å", "on_the_relaxed_bare_face": "each element's outermost atom lies at a depth of 0.0 Å for Sr and 0.1 Å for O", "hse06_gap_eV": 4.77, "r2scan_rvv10_gap_without_spin_orbit_coupling_eV": 3.75, "spin_orbit_coupling_included": true, "bare_ionisation_energy_eV": 4.81, "bare_electron_affinity_eV": 0.04}, "film": {"formula": "Hf3Si2", "space_group": "P4/mbm", "lattice_lengths_A": [6.986, 6.986, 3.644], "face": "(100)", "cells_in_the_ending": 1, "outer_planes_before_relaxing": "Hf, Si at 0.9 Å, Hf at 1.2 Å, Hf at 2.3 Å", "on_the_relaxed_bare_face": "each element's outermost atom lies at a depth of 0.0 Å for Hf and 0.7 Å for Si", "note": "The lattice lengths are the unstrained crystal's, and the bare levels the strained film's.", "bare_work_function_eV": 3.48}, "fit": "1 cell of Hf₃Si₂(100) on 2 of SrO(100), with [001] along [011], in 26.5 Å² and 48 atoms; the film is strained by +4.2% and −0.1% in the plane and −0.6% along its normal", "values": {"electron_barrier_eV": 1.1, "hole_barrier_eV": 3.67, "work_of_separation_J_per_m2": 2.0, "shortest_distance_across_A": 2.01, "interface_dipole_eV": 2.35}, "standard_errors": {}, "definitions": {"electron_barrier_eV": "The substrate's conduction edge less the Fermi level.", "hole_barrier_eV": "The Fermi level less the substrate's valence edge.", "work_of_separation_J_per_m2": "The energy to part the interface into two relaxed slabs, with the film still strained.", "shortest_distance_across_A": "The shortest distance between an atom of the substrate and one of the film.", "interface_dipole_eV": "How far joining raises the film's levels against the substrate's, from where a common vacuum level puts them."}, "search": ["the learned potential PET-MAD, with D3's dispersion, relaxed 30 placings of 3 pairs of endings, and has a work of separation of 2.17 J/m² for this one", "SrO ends, before relaxing and in one cell of its face, in SrO, SrO at 2.6 Å", "Hf₃Si₂ ends, before relaxing and in one cell of its face, in Hf, Si at 0.9 Å, Hf at 1.2 Å, Hf at 2.3 Å"], "other_endings": ["in the same DFT with Hf₃Si₂ ending in Hf, Si at 0.3 Å, Hf at 1.2 Å, Si at 2.1 Å, which ranks 0.37 J/m² behind: electron barrier 0.86 eV, hole barrier 3.92 eV, dipole +3.06 eV and work of separation 1.77 J/m², with a bare work function of 3.95 eV for Hf₃Si₂ and Hf–O nearest across (its joined cell's furthest atom, of O, moved 0.47 Å; less sure, for a field in a slab)", "in the same DFT with Hf₃Si₂ ending in Si, Hf at 0.3 Å, Hf at 1.4 Å, Si at 1.8 Å, which ranks 0.59 J/m² behind: electron barrier 0.94 eV, hole barrier 3.84 eV, dipole +3.23 eV and work of separation 1.41 J/m², with a bare work function of 4.20 eV for Hf₃Si₂ and Hf–O nearest across (its joined cell's furthest atom, of O, moved 0.77 Å; less sure, for a field in a slab)"], "bonding": "shortest distance across 2.01 Å (Hf–O, the film's atom first); contacts within 1.17 times their covalent radii and 0.7 Å of both atoms' shortest: Hf–O 3.8 per nm² at 2.01 Å, Si–Sr 7.5 per nm² at 3.50 Å, Hf–Sr 3.8 per nm² at 3.71 Å", "structure": {"cell_A": [[3.641, 0.0, 0.0], [0.0, 7.282, 0.0], [0.0, 0.0, 44.8]], "symbols": "Sr O Sr O Sr O Sr O Sr O Sr O Sr O Sr O Sr O Sr O Sr O Sr O Sr O Sr O Si Hf Hf Si Hf Si Hf Hf Si Hf Si Hf Hf Si Hf Si Hf Hf Si Hf", "substrate_atoms": 28, "positions_from_the_learned_potential_A": [[3.64, 0.0, 7.05], [1.82, 1.82, 7.12], [1.82, 1.82, 9.6], [3.64, 0.0, 9.6], [0.0, 0.0, 12.18], [1.82, 1.82, 12.18], [1.82, 1.82, 14.75], [0.0, 0.0, 14.75], [0.0, 0.0, 17.33], [1.82, 1.82, 17.33], [1.83, 1.78, 19.85], [0.0, 7.23, 19.97], [0.01, 0.2, 22.7], [1.83, 1.83, 22.22], [3.64, 3.64, 7.05], [1.82, 5.46, 7.12], [1.82, 5.46, 9.6], [3.64, 3.64, 9.6], [-0.0, 3.64, 12.18], [1.82, 5.46, 12.18], [1.82, 5.46, 14.75], [-0.0, 3.64, 14.75], [-0.0, 3.64, 17.33], [1.82, 5.46, 17.33], [1.82, 5.48, 19.91], [0.0, 3.7, 19.93], [0.0, 3.49, 22.45], [1.83, 5.46, 22.87], [1.83, 2.44, 37.75], [0.01, 0.54, 37.35], [0.01, 3.99, 36.47], [1.83, 6.19, 36.17], [1.83, 1.64, 35.18], [1.84, 4.38, 34.4], [0.01, 6.52, 34.04], [0.01, 2.91, 32.96], [1.84, 0.74, 32.64], [1.84, 5.27, 31.77], [1.83, 2.52, 30.91], [0.02, 0.37, 30.56], [0.02, 4.02, 29.53], [1.84, 6.16, 29.17], [1.84, 1.62, 28.31], [1.84, 4.37, 27.47], [0.01, 6.53, 27.11], [0.01, 2.89, 26.14], [1.83, 0.75, 25.7], [1.83, 5.3, 24.86]], "relaxed_positions_A": [[3.64, 0.0, 7.05], [1.82, 1.82, 7.12], [1.82, 1.82, 9.6], [3.64, 0.0, 9.6], [0.0, 0.0, 12.18], [1.82, 1.82, 12.18], [1.82, 1.82, 14.75], [0.0, 0.0, 14.75], [0.0, 0.0, 17.33], [1.82, 1.82, 17.33], [1.82, 1.78, 19.85], [0.0, 7.23, 19.93], [0.0, 0.2, 22.72], [1.82, 1.82, 22.2], [3.64, 3.64, 7.05], [1.82, 5.46, 7.12], [1.82, 5.46, 9.6], [3.64, 3.64, 9.6], [0.0, 3.64, 12.18], [1.82, 5.46, 12.18], [1.82, 5.46, 14.75], [0.0, 3.64, 14.75], [0.0, 3.64, 17.33], [1.82, 5.46, 17.33], [1.82, 5.48, 19.93], [0.0, 3.69, 19.93], [0.0, 3.48, 22.45], [1.83, 5.43, 22.81], [1.83, 2.45, 37.77], [0.01, 0.56, 37.37], [0.01, 4.0, 36.48], [1.83, 6.2, 36.18], [1.83, 1.65, 35.19], [1.83, 4.39, 34.41], [0.01, 6.53, 34.05], [0.01, 2.92, 32.98], [1.83, 0.75, 32.65], [1.83, 5.28, 31.78], [1.83, 2.53, 30.92], [0.01, 0.39, 30.58], [0.01, 4.02, 29.5], [1.83, 6.18, 29.18], [1.83, 1.65, 28.3], [1.83, 4.38, 27.44], [0.01, 6.53, 27.12], [0.01, 2.88, 26.11], [1.83, 0.73, 25.66], [1.83, 5.33, 24.82]], "largest_force_eV_per_A": 0.046}, "run_times": ["structure search with the learned potential PET-MAD and D3 (48 atoms): 147 s on 16 vCPUs (AMD EPYC).", "r²SCAN+rVV10 potentials and edges of a bulk crystal in our DFT code (2 atoms): 6 s on 16 vCPUs (Intel Xeon).", "HSE06 band edges of a bulk crystal in our DFT code (2 atoms): 6 s on 16 vCPUs (Intel Xeon).", "r²SCAN+rVV10 relaxation of a slab in our DFT code, 3 runs (48 atoms): 342 to 833 s each on 16 vCPUs (Intel Xeon).", "r²SCAN+rVV10 single point of a slab in our DFT code, 5 runs (20 to 48 atoms): 28 to 242 s each on 16 vCPUs (AMD EPYC, Intel Xeon).", "r²SCAN+rVV10 relaxation of a slab in our DFT code, 4 runs (20 to 28 atoms): 27 to 73 s each on 16 vCPUs (AMD EPYC, Intel Xeon).", "r²SCAN+rVV10 single point of a slab in our DFT code, 2 runs (48 atoms): 790 to 2,451 s each on 16 vCPUs (Intel Xeon)."]}